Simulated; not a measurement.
{"reaction": "Rh(C2H4)(acac) + N2O → RhO(C2H4)(acac) + N2", "what": "Oxidation in the gas: N2O gives its O to the metal.", "abbreviations": {"acac": "acetylacetonate, C5H7O2"}, "about": "One reaction of two uncharged molecules in the gas. The first is a precursor for atomic layer or chemical vapour deposition, a fragment of one or the product of its earlier exchanges, and the other a co-reactant, etchant, by-product or radical that it may meet. Such reactions run where doses overlap, and are only analogues of those on a surface. The reaction was listed by rule, so the same pair may react faster in another way, and its molecules may never have been made. Each is taken as a monomer, though some, such as BH3 and many of Al's, dimerise. Formulas show which atoms are joined, and no multiple bonds.", "method": {"program": "PySCF 2.15.1, in Gaussian basis sets with density fitting. Elements beyond Kr have scalar-relativistic core potentials, and lighter ones no relativity.", "search": "The learned potential OrbMol-v2 searched each molecule's shapes, conformers and spins. It sought the path from random guesses with the bonds half made, and by drawing the free molecules together, and followed each saddle down on both sides. Isomers of one complex are taken to interconvert freely.", "structures": "The lowest few forms of each molecule and the lowest path's saddles were relaxed in ωB97X-D3(BJ), in def2-TZVP with def2-SVP on C and H. So were that path's intermediates, and the reactants' complex and the deepest one where the potential binds them by over 34 kJ/mol, in one whole spin. That functional also gave the harmonic vibrations (by finite differences), the dipoles, the Mayer bond orders and the Hirshfeld charges, whose free atoms are spherical, spin-restricted Hartree–Fock ones.", "energies": "Single points on those structures in def2-TZVPD, with no counterpoise correction. ωB97M-V is the main method, and each molecule has the spin that is lowest in it. Open shells are unrestricted, and so is a singlet saddle, pair's complex or molecule with a partly filled d shell, where ωB97X-D3(BJ) finds that lower. Those states were tested for stability only in that functional, from which the others start. The d⁰ molecules of Cr, Ru and Os were tested too, unless a doubt says otherwise, but are taken as open shells only where all four functionals prefer that by 8 kJ/mol or more, since exact exchange favours it. Other singlet molecules are restricted and untested. r²SCAN has no exact exchange, and usually puts barriers too low. Spin–orbit coupling is left out, but for the levels of free O, OH and halogen atoms, which are from separate first-order PBE0 runs in our DFT code.", "thermal_terms": "Ideal gases at 1 bar, of rigid rotors with unscaled harmonic vibrations, each in one conformer. The entropy of modes under about 100 cm⁻¹ is damped by Grimme's formula. All the methods share these terms."}, "known_errors": ["Against measurements on small molecules, ωB97M-V missed three of our five marks. Its reaction enthalpies are off by 7 kJ/mol on average (8%) in 27 cases with no transition metal, which passed, and by 20 (24%) in 14 with one, which missed. Its 16 rates of abstraction are off threefold on average, which passed. Its 12 other rates are off twentyfold, and their changes between like cases by 106%, which missed. The worst are its only two of transition metals: Ti(NMe2)4 with NH3 is ten million times too slow, for no known reason, and Fe(CO)4 with H2, which changes spin, 20,000 times too fast. Its 20 activation energies are off by 7 kJ/mol (42%), which missed. In that order CCSD(T), which lacks that Ti case, is off by 6%, 16%, elevenfold, eightfold and 21%. Four more cases have no calculated rate. Nearly all the rates are of silanes and germanes, and none is of Mo, W, Ru, Rh or Ir, nor of an exchange between centres, a silylation, an addition to an oxo or a transfer of O.", "In 47 random cases with a rate, most of them small, a separate search from other random starts gave one over ten times higher in 1 (2%), by 300,000 times, and over ten times lower in 2.", "DFT refines only the potential's lowest saddle for a stage, unless that fails. "], "molecules": {"Rh(C2H4)(acac)": {"spin": "singlet", "other_spins_over_it_kJ_mol": {"triplet": {"ωB97M-V": 33.1, "PW6B95-D3(BJ)": 39.2, "PBE0-D3(BJ)": 32.6, "r²SCAN-D4": 37.9}}, "charges_e": ["Rh +0.33"], "dipole_D": 1.58, "symmetry_number": 1}, "N2O": {"spin": "singlet", "reacting_bonds": ["N–O 1.18 Å, order 1.74"], "charges_e": ["N +0.22"], "dipole_D": 0.16, "symmetry_number": 1}, "RhO(C2H4)(acac)": {"spin": "triplet", "other_spins_over_it_kJ_mol": {"singlet, as one determinant that mixes spins (⟨S²⟩ is 1.01 in ωB97M-V), so the pure spin's gap can be twice this": {"ωB97M-V": 34.6, "PW6B95-D3(BJ)": 32.2, "PBE0-D3(BJ)": 31.6, "r²SCAN-D4": 33.9}}, "reacting_bonds": ["Rh–O 1.72 Å, order 1.66"], "charges_e": ["Rh +0.47"], "dipole_D": 3.85, "symmetry_number": 1}, "N2": {"spin": "singlet", "dipole_D": 0.0, "symmetry_number": 2}}, "reaction_enthalpy_at_298_K_kJ_mol": {"ωB97M-V": -178.2, "PW6B95-D3(BJ)": -165.1, "PBE0-D3(BJ)": -156.4, "r²SCAN-D4": -193.2, "range": "36.8 kJ/mol, 21% of their mean size", "signs": "agree"}, "of_which_zero_point_kJ_mol": -6.8, "reaction_entropy_at_298_K_J_mol_K": 4.5, "ωB97M-V_reaction_free_energy_at_1_bar_kJ_mol": {"100 °C": -179.8, "200 °C": -180.5, "300 °C": -181.2, "400 °C": -182.0}, "doubts": ["N2O's saddles are easily missed. In 49 such reactions of carbonyls, half as many tries again raised three rates (6%) by two to six powers of ten, so a far faster path may exist.", "Some of these results are doubtful; see the notes after them."], "notes_on_the_results": {"doubts": ["On the potential the triplet saddle's descent towards the reactants stops in a strained form, about 44 kJ/mol over them. The way between the two wasn't sought, so the barrier may be higher.", "The rate is the singlet path's, which the products in their lowest spins can reach only by a change of spin. That crossing wasn't calculated, and can make it far slower, unless they can first form in that spin at little cost."]}, "run_times": ["search over shapes, conformers and spins, with the learned potential OrbMol-v2, 4 runs (2 to 22 atoms): 12 to 192 s each on 4 vCPUs (AMD EPYC, Intel Xeon).", "ωB97X-D3(BJ) relaxations and vibrations, and single points in four functionals, in PySCF (21 atoms): 4,312 s on 8 vCPUs (AMD EPYC).", "ωB97X-D3(BJ) relaxations and vibrations, and single points in four functionals, in PySCF, 2 runs (2 to 3 atoms): 9 to 39 s each on 4 vCPUs (AMD EPYC).", "ωB97X-D3(BJ) relaxations and vibrations, and single points in four functionals, in PySCF (22 atoms): 6,165 s on 16 vCPUs (AMD EPYC).", "search for a reaction's path, with the learned potential OrbMol-v2, 6 runs (24 atoms): 1,113 to 2,559 s each on 16 vCPUs (AMD EPYC, Intel Xeon).", "ωB97X-D3(BJ) saddle search and vibrations, and single points in four functionals, in PySCF, 2 runs (24 atoms): 4,924 to 16,073 s each on 16 vCPUs (AMD EPYC).", "ωB97X-D3(BJ) relaxation of a complex, its vibrations, and single points in four functionals, in PySCF (24 atoms): 2,370 s on 16 vCPUs (AMD EPYC)."]}